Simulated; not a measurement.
{"material": "P-3m1 Ba₃MgNb₂O₉(01-11) on Pm-3m PbTiO₃(100)", "family": "junctions of semiconductors and insulators", "design": {"substrate": "PbTiO3 Pm-3m", "film": "Ba3MgNb2O9", "fit": 1}, "method": "One abrupt interface between two stoichiometric slabs in vacuum, at 0 K, with the film strained to the substrate. Indices are on the axes of each space group's standard setting. Each crystal was relaxed beforehand in r²SCAN+rVV10 in VASP. The learned potential PET-MAD ranked its faces and endings, and with D3 chose the arrangement, and but for magnetic metals and some other magnets set the film's thinning and inner displacements and each slab's far face, which DFT holds as they are. r²SCAN+rVV10 in our DFT code (PAW, 480 eV, dipole correction) relaxed up to 6 Å on each side of the interface, and the same atoms of each slab alone, for up to three pairs of endings. The values are those of the pair with the highest work of separation less the cost of its two cuts, which is the potential's less what the bare slabs gain in DFT. Band edges are those of the unstrained bulk crystals in HSE06, plus any spin–orbit shift from r²SCAN in VASP, lined up by the atoms' potentials in each slab's middle, and followed to the interface along any field there.", "check_against_measurements": {"summary": "The valence offsets were compared with published measurements on 103 pairs, whatever face was measured, and the conduction offsets on 40, many of them derived from measured gaps. They were 0.91 and 0.93 eV off (root mean square). Half of the valence offsets were within 0.38 eV, but 19 missed by over 1 eV, and the worst by 3.9 eV. Sorted afterwards, those with a face that is said to be made neutral by a partly filled plane, or with a warning of a field, did no better than predicting no change, and those with a gap of over 6 eV were about 1.2 eV off. The work and the dipole are unchecked. About a fifth of the library was added after this comparison: most of its magnets, ordered alloys and semimetals, every crystal of over 24 atoms, and those with Pr, Nd or a noble gas.", "properties": {"valence offset": {"bar": "missed, with a mean error in a change of 0.92 eV, against a bar of 0.35 and 1.76 for predicting no change", "least_change_taken_as_resolved": "0.95 eV"}, "conduction offset": {"bar": "missed, with a mean error in a change of 0.70 eV, against a bar of 0.35 and 1.42 for predicting no change", "least_change_taken_as_resolved": "0.95 eV"}}}, "warnings": ["Nothing tests how far the two crystals would react in time, or whether this interface could be grown. Other faces, endings or oxygen contents can give very different values."], "substrate": {"formula": "PbTiO3", "space_group": "Pm-3m", "lattice_lengths_A": [3.93, 3.93, 3.93], "face": "(100)", "cells_in_the_ending": 1, "outer_planes_before_relaxing": "TiO₂, PbO at 2.0 Å", "on_the_relaxed_bare_face": "each element's outermost atom lies at a depth of 0.0 Å for O, 0.1 Å for Ti and 1.8 Å for Pb", "hse06_gap_eV": 2.71, "r2scan_rvv10_gap_without_spin_orbit_coupling_eV": 1.91, "spin_orbit_coupling_included": true, "bare_ionisation_energy_eV": 6.34, "bare_electron_affinity_eV": 3.63}, "film": {"formula": "Ba3MgNb2O9", "space_group": "P-3m1", "lattice_lengths_A": [5.762, 5.762, 7.072], "face": "(01-11)", "cells_in_the_ending": 1, "outer_planes_before_relaxing": "Ba₃O₃, MgNb₂O₆ at 2.1 Å", "on_the_relaxed_bare_face": "each element's outermost atom lies at a depth of 0.0 Å for O, 0.2 Å for Ba, 2.2 Å for Mg and 2.2 Å for Nb", "note": "The lattice lengths are the unstrained crystal's, and the bare levels the strained film's.", "hse06_gap_eV": 4.26, "r2scan_rvv10_gap_without_spin_orbit_coupling_eV": 3.29, "spin_orbit_coupling_included": true, "bare_ionisation_energy_eV": 4.59, "bare_electron_affinity_eV": 0.33}, "fit": "1 cell of Ba₃MgNb₂O₉(01-11) on 3 of PbTiO₃(100), with [2-1-10] along [011], in 46.3 Å² and 150 atoms; the film is strained by −3.5% and −3.7% in the plane and +3.1% along its normal", "values": {"valence_offset_eV": -1.1, "conduction_offset_eV": 0.45, "work_of_separation_J_per_m2": 2.72, "shortest_distance_across_A": 1.85, "interface_dipole_eV": -2.85, "alignment": "straddling (type I), with the lower conduction edge in PbTiO₃ and the higher valence edge in PbTiO₃"}, "standard_errors": {}, "definitions": {"valence_offset_eV": "The film's valence edge less the substrate's.", "conduction_offset_eV": "The film's conduction edge less the substrate's.", "work_of_separation_J_per_m2": "The energy to part the interface into two relaxed slabs, with the film still strained.", "shortest_distance_across_A": "The shortest distance between an atom of the substrate and one of the film.", "interface_dipole_eV": "How far joining raises the film's levels against the substrate's, from where a common vacuum level puts them."}, "search": ["the learned potential PET-MAD, with D3's dispersion, relaxed 32 placings of 4 pairs of endings, and has a work of separation of 2.74 J/m² for this one", "PbTiO₃ ends, before relaxing and in one cell of its face, in TiO₂, PbO at 2.0 Å", "Ba₃MgNb₂O₉ ends, before relaxing and in one cell of its face, in Ba₃O₃, MgNb₂O₆ at 2.1 Å"], "other_endings": ["in the same DFT with Ba₃MgNb₂O₉ ending in MgNb₂O₆, Ba₃O₃ at 2.1 Å, which ranks 0.51 J/m² behind: valence offset −0.93 eV, conduction offset +0.63 eV, dipole +0.02 eV and work of separation 2.22 J/m², with a bare ionisation energy of 7.28 eV for Ba₃MgNb₂O₉ and O–Ti nearest across (its joined cell's furthest atom, of O, moved 0.29 Å)", "in the same DFT with PbTiO₃ ending in PbO, TiO₂ at 2.0 Å and Ba₃MgNb₂O₉ ending in MgNb₂O₆, Ba₃O₃ at 2.1 Å, which ranks 0.72 J/m² behind: valence offset −0.86 eV, conduction offset +0.69 eV, dipole +1.20 eV and work of separation 2.00 J/m², with a bare ionisation energy of 5.22 eV for PbTiO₃, a bare ionisation energy of 7.28 eV for Ba₃MgNb₂O₉ and Nb–O nearest across (its joined cell's furthest atom, of Pb, moved 0.26 Å)"], "bonding": "shortest distance across 1.85 Å (O–Ti, the film's atom first); contacts within 1.17 times their covalent radii and 0.7 Å of both atoms' shortest: O–Ti 6.5 per nm² at 1.85–2.19 Å, Ba–O 25.9 per nm² at 2.78–2.87 Å", "structure": {"cell_A": [[3.93, 3.93, 0.0], [-7.859, 3.93, 0.0], [0.0, 0.0, 51.84]], "symbols": "Pb O Ti O O Pb O Ti O O Pb O Ti O O Pb O Ti O O Pb O Ti O O Pb O Ti O O Pb O Ti O O Pb O Ti O O Pb O Ti O O Pb O Ti O O Pb O Ti O O Pb O Ti O O Pb O Ti O O Pb O Ti O O Pb O Ti O O Nb O O Mg O O O O Nb O Ba Ba Ba O O Nb O O Mg O O O O Nb O Ba Ba Ba O O Nb O O Mg O O O O Nb O Ba Ba Ba O O Nb O O Mg O O O O Nb O Ba Ba O Ba O Nb O O Mg O O O O Nb O Ba Ba O Ba O", "substrate_atoms": 75, "positions_from_the_learned_potential_A": [[-3.49, 3.98, 6.61], [-2.1, 5.89, 6.6], [-1.84, 5.92, 8.47], [-3.97, 5.86, 8.52], [-2.09, 3.92, 8.48], [-3.72, 3.96, 10.53], [-2.05, 5.88, 10.49], [-1.96, 5.89, 12.45], [-3.93, 5.89, 12.45], [-1.96, 3.93, 12.45], [-3.93, 3.93, 14.42], [-1.96, 5.89, 14.42], [-1.96, 5.89, 16.38], [-3.93, 5.89, 16.38], [-1.96, 3.93, 16.38], [-3.93, 3.93, 18.35], [-1.96, 5.89, 18.35], [-2.03, 5.94, 20.28], [-3.88, 5.84, 20.29], [-1.89, 3.9, 20.31], [-4.12, 4.07, 22.26], [-1.89, 5.83, 22.29], [-2.03, 5.95, 24.16], [-3.87, 5.86, 24.25], [-1.91, 3.91, 24.28], [-7.42, 3.98, 6.61], [1.83, 1.96, 6.6], [-5.77, 5.92, 8.47], [-0.04, 1.93, 8.52], [-6.02, 3.92, 8.48], [-7.65, 3.96, 10.53], [1.88, 1.95, 10.49], [-5.89, 5.89, 12.45], [0.0, 1.96, 12.45], [-5.89, 3.93, 12.45], [0.0, 0.0, 14.42], [-5.89, 5.89, 14.42], [-5.89, 5.89, 16.38], [0.0, 1.96, 16.38], [-5.89, 3.93, 16.38], [0.0, 0.0, 18.35], [-5.89, 5.89, 18.35], [1.89, 2.02, 20.33], [0.04, 1.93, 20.31], [-5.83, 3.89, 20.3], [-0.2, 0.13, 22.32], [-5.8, 5.84, 22.26], [1.89, 2.02, 24.31], [0.03, 1.93, 24.24], [-5.84, 3.88, 24.24], [0.44, 3.98, 6.61], [-2.1, 1.96, 6.6], [-1.84, 1.99, 8.47], [-0.04, 5.86, 8.52], [1.84, 3.92, 8.48], [0.21, 3.96, 10.53], [-2.05, 1.95, 10.49], [-1.96, 1.96, 12.45], [-0.0, 5.89, 12.45], [1.96, 3.93, 12.45], [0.0, 3.93, 14.42], [-1.96, 1.96, 14.42], [-1.96, 1.96, 16.38], [-0.0, 5.89, 16.38], [1.96, 3.93, 16.38], [0.0, 3.93, 18.35], [-1.96, 1.96, 18.35], [-2.04, 2.02, 20.31], [0.04, 5.85, 20.3], [2.02, 3.91, 20.31], [-0.15, 3.99, 22.28], [-1.9, 1.94, 22.29], [-2.05, 2.03, 24.25], [0.03, 5.86, 24.29], [2.01, 3.91, 24.23], [-1.88, 5.82, 45.05], [0.08, 1.92, 45.18], [2.01, 3.85, 45.18], [-1.94, 1.94, 45.18], [-5.86, 3.89, 45.24], [-3.89, 5.86, 45.23], [-0.02, 5.88, 45.15], [-1.94, 3.95, 45.15], [1.95, 1.99, 45.07], [-5.86, 5.86, 43.18], [-3.92, 7.86, 43.17], [-3.89, 3.89, 43.15], [0.05, 3.88, 43.16], [-1.95, 5.89, 43.12], [-1.93, 1.94, 42.96], [-1.88, 1.89, 41.04], [-3.88, 5.87, 41.02], [-5.86, 3.88, 41.01], [-5.87, 5.87, 40.99], [-1.95, 3.92, 40.99], [0.01, 5.88, 40.99], [0.0, 1.95, 40.94], [1.98, 3.93, 40.94], [-2.0, 5.93, 40.9], [-1.95, 5.89, 38.99], [-3.92, 3.92, 38.87], [0.02, 3.92, 38.87], [-3.91, 7.84, 38.87], [-1.95, 1.95, 38.87], [-5.87, 5.88, 38.75], [-5.82, 5.83, 36.82], [-3.9, 1.96, 36.8], [-1.93, 3.9, 36.8], [-1.95, 5.88, 36.77], [1.98, 3.92, 36.77], [0.01, 1.95, 36.77], [-3.93, 5.89, 36.74], [-5.9, 3.94, 36.74], [-2.01, 2.01, 36.72], [-1.96, 1.96, 34.79], [0.01, 3.92, 34.67], [-3.92, 7.85, 34.67], [-3.92, 3.92, 34.67], [-5.88, 5.89, 34.67], [-1.95, 5.88, 34.55], [-1.9, 5.83, 32.61], [0.03, 1.96, 32.6], [1.99, 3.91, 32.6], [-1.96, 1.96, 32.56], [-5.89, 3.93, 32.57], [-3.92, 5.89, 32.57], [-0.01, 5.89, 32.53], [-1.97, 3.94, 32.53], [1.92, 2.02, 32.52], [1.96, 1.97, 30.59], [0.0, 0.0, 30.46], [-3.92, 3.93, 30.46], [-1.96, 5.89, 30.46], [0.01, 3.92, 30.46], [-1.96, 1.96, 30.35], [-1.91, 1.91, 28.41], [-3.9, 5.89, 28.41], [-5.88, 3.91, 28.4], [-5.89, 5.89, 28.35], [-1.96, 3.93, 28.37], [0.0, 5.89, 28.37], [-0.01, 1.97, 28.35], [1.96, 3.95, 28.35], [-2.02, 5.95, 28.33], [-1.97, 5.9, 26.35], [-3.95, 3.96, 26.27], [0.01, 3.92, 26.29], [-1.96, 1.97, 26.28], [-0.02, 0.02, 26.27], [-5.88, 5.88, 26.16]], "relaxed_positions_A": [[-3.49, 3.98, 6.61], [-2.1, 5.89, 6.6], [-1.84, 5.92, 8.47], [-3.97, 5.86, 8.52], [-2.09, 3.92, 8.48], [-3.72, 3.96, 10.53], [-2.05, 5.88, 10.49], [-1.96, 5.89, 12.45], [-3.93, 5.89, 12.45], [-1.96, 3.93, 12.45], [-3.93, 3.93, 14.42], [-1.96, 5.89, 14.42], [-1.96, 5.89, 16.38], [-3.93, 5.89, 16.38], [-1.96, 3.93, 16.38], [-3.93, 3.93, 18.35], [-1.96, 5.89, 18.35], [-2.03, 5.94, 20.28], [-3.89, 5.84, 20.29], [-1.9, 3.91, 20.31], [-4.11, 4.06, 22.26], [-1.89, 5.83, 22.29], [-2.02, 5.94, 24.17], [-3.88, 5.86, 24.25], [-1.92, 3.91, 24.29], [-7.42, 3.98, 6.61], [1.83, 1.96, 6.6], [-5.77, 5.92, 8.47], [-0.04, 1.93, 8.52], [-6.02, 3.92, 8.48], [-7.65, 3.96, 10.53], [1.88, 1.95, 10.49], [-5.89, 5.89, 12.45], [0.0, 1.96, 12.45], [-5.89, 3.93, 12.45], [0.0, 0.0, 14.42], [-5.89, 5.89, 14.42], [-5.89, 5.89, 16.38], [0.0, 1.96, 16.38], [-5.89, 3.93, 16.38], [0.0, 0.0, 18.35], [-5.89, 5.89, 18.35], [1.89, 2.02, 20.33], [0.03, 1.93, 20.31], [-5.83, 3.89, 20.31], [-0.19, 0.12, 22.31], [-5.8, 5.84, 22.25], [1.9, 2.01, 24.31], [0.02, 1.94, 24.24], [-5.85, 3.89, 24.24], [0.44, 3.98, 6.61], [-2.1, 1.96, 6.6], [-1.84, 1.99, 8.47], [-0.04, 5.86, 8.52], [1.84, 3.92, 8.48], [0.21, 3.96, 10.53], [-2.05, 1.95, 10.49], [-1.96, 1.96, 12.45], [0.0, 5.89, 12.45], [1.96, 3.93, 12.45], [0.0, 3.93, 14.42], [-1.96, 1.96, 14.42], [-1.96, 1.96, 16.38], [0.0, 5.89, 16.38], [1.96, 3.93, 16.38], [0.0, 3.93, 18.35], [-1.96, 1.96, 18.35], [-2.04, 2.02, 20.31], [0.03, 5.85, 20.3], [2.02, 3.91, 20.31], [-0.14, 3.99, 22.28], [-1.91, 1.94, 22.29], [-2.04, 2.02, 24.26], [0.03, 5.86, 24.29], [2.01, 3.92, 24.23], [-1.88, 5.82, 45.07], [0.08, 1.92, 45.19], [2.01, 3.85, 45.2], [-1.93, 1.94, 45.2], [-5.86, 3.89, 45.26], [-3.89, 5.86, 45.25], [-0.02, 5.87, 45.17], [-1.94, 3.95, 45.17], [1.95, 1.98, 45.09], [-5.85, 5.85, 43.2], [-3.92, 7.85, 43.19], [-3.89, 3.89, 43.17], [0.05, 3.88, 43.18], [-1.95, 5.88, 43.14], [-1.93, 1.94, 42.98], [-1.88, 1.88, 41.06], [-3.88, 5.86, 41.03], [-5.86, 3.88, 41.03], [-5.87, 5.87, 41.01], [-1.94, 3.92, 41.0], [0.01, 5.87, 41.0], [0.0, 1.95, 40.95], [1.98, 3.93, 40.96], [-2.0, 5.93, 40.92], [-1.95, 5.88, 39.01], [-3.92, 3.91, 38.89], [0.02, 3.91, 38.89], [-3.91, 7.84, 38.89], [-1.95, 1.95, 38.89], [-5.87, 5.87, 38.77], [-5.82, 5.82, 36.83], [-3.9, 1.96, 36.82], [-1.93, 3.9, 36.82], [-1.95, 5.88, 36.79], [1.98, 3.92, 36.79], [0.02, 1.95, 36.79], [-3.93, 5.88, 36.76], [-5.9, 3.94, 36.76], [-2.01, 2.01, 36.74], [-1.96, 1.96, 34.8], [0.01, 3.92, 34.68], [-3.92, 7.85, 34.68], [-3.91, 3.92, 34.69], [-5.88, 5.89, 34.69], [-1.95, 5.88, 34.57], [-1.9, 5.83, 32.63], [0.03, 1.96, 32.62], [1.99, 3.9, 32.61], [-1.96, 1.96, 32.58], [-5.89, 3.92, 32.58], [-3.92, 5.89, 32.58], [-0.01, 5.89, 32.55], [-1.97, 3.94, 32.55], [1.92, 2.01, 32.54], [1.97, 1.97, 30.6], [-0.0, 0.0, 30.48], [-3.92, 3.93, 30.48], [-1.96, 5.89, 30.46], [0.01, 3.92, 30.48], [-1.96, 1.96, 30.35], [-1.91, 1.91, 28.42], [-3.9, 5.89, 28.41], [-5.88, 3.91, 28.41], [-5.89, 5.89, 28.36], [-1.96, 3.93, 28.37], [-0.0, 5.89, 28.38], [-0.02, 1.97, 28.35], [1.96, 3.95, 28.35], [-2.02, 5.95, 28.34], [-1.97, 5.9, 26.36], [-3.95, 3.95, 26.28], [0.01, 3.92, 26.29], [-1.97, 1.97, 26.28], [-0.02, 0.02, 26.27], [-5.88, 5.88, 26.17]], "largest_force_eV_per_A": 0.056}, "notes_on_the_results": {"warnings": ["In the slab of Ba₃MgNb₂O₉, the elements' potentials have shifted from the bulk's by amounts that differ by 0.41 eV, and their mean places its edges."]}, "run_times": ["structure search with the learned potential PET-MAD and D3 (150 atoms): 367 s on 16 vCPUs (Intel Xeon).", "r²SCAN+rVV10 potentials and edges of a bulk crystal in our DFT code, 2 runs (5 to 15 atoms): 7 to 8 s each on 16 vCPUs (AMD EPYC).", "HSE06 band edges of a bulk crystal in our DFT code, 2 runs (5 to 15 atoms): 5 to 10 s each on 16 vCPUs (AMD EPYC).", "r²SCAN+rVV10 relaxation of a slab in our DFT code, 7 runs (75 to 150 atoms): 59 to 513 s each on 16 vCPUs (Intel Xeon).", "r²SCAN+rVV10 single point of a slab in our DFT code, 7 runs (75 to 150 atoms): 55 to 454 s each on 16 vCPUs (Intel Xeon)."]}